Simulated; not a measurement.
{"material": "Pnma Pt₃Ge₂(001) on Pnnm FeP₂(010)", "family": "metals on semiconductors and insulators", "design": {"substrate": "FeP2", "film": "Pt3Ge2", "fit": 1}, "method": "One abrupt interface between two stoichiometric slabs in vacuum, at 0 K, with the film strained to the substrate. Indices are on the axes of each space group's standard setting. Each crystal was relaxed beforehand in r²SCAN+rVV10 in VASP. The learned potential PET-MAD ranked its faces and endings, and with D3 chose the arrangement, and but for magnetic metals and some other magnets set the film's thinning and inner displacements and each slab's far face, which DFT holds as they are. r²SCAN+rVV10 in our DFT code (PAW, 480 eV, dipole correction) relaxed up to 6 Å on each side of the interface, and the same atoms of each slab alone, for up to three pairs of endings. The values are those of the pair with the highest work of separation less the cost of its two cuts, which is the potential's less what the bare slabs gain in DFT. Band edges are those of the unstrained bulk crystals in HSE06, plus any spin–orbit shift from r²SCAN in VASP, lined up by the atoms' potentials in each slab's middle, and followed to the interface along any field there.", "check_against_measurements": {"summary": "The barriers were compared with published measurements on 249 pairs, whatever face was measured and with a pair's two barriers related by its measured gap, and were 0.45 eV off for electrons and 0.53 for holes (root mean square), with the largest misses on wide gaps. Their differences between two substrates under one metal beat predicting none, though for electrons only narrowly without the gaps of over 5 eV, but those between two metals on one substrate didn't: they were 0.44 eV off against 0.38, though 70% of those measured at 0.2 eV or more had the right sign. The works were compared with those of 62 pairs, mostly from liquid drops on ceramics or glass and then raised by 28% (the median by which the solid metals' calculated surface energies exceed their liquids' measured surface tensions), and were 0.76 J/m² too high on average, most of all on nitrides, SiC and diamond, and their differences were worse than predicting none (1.04 against 0.54 J/m²). The dipole is unchecked. Where two metals' barriers were calculated to differ by 0.65 eV or more, the measured difference was typically a third of that, so a ranking of metals is the calculation's, and may not hold in real contacts. The 25 electron barriers that were calculated at 0.6 eV or less, with 1.5 eV or more for holes, were 0.5 eV too low on average. About a fifth of the library was added after this comparison: most of its magnets, ordered alloys and semimetals, every crystal of over 24 atoms, and those with Pr, Nd or a noble gas. Eleven electron barriers with those metals, seven of them Cr's, were then 0.77 eV off, or 0.43 without Cr on BN, which was 2.2 eV too low. Three more were stopped unfinished.", "properties": {"electron barrier": {"bar": "missed, with an error in a change of substrate of 0.63 eV, against a bar of 0.40 and 1.31 for predicting no change", "least_change_taken_as_resolved": "0.65 eV"}, "hole barrier": {"bar": "missed, with an error in a change of substrate of 0.80 eV, against a bar of 0.40 and 1.71 for predicting no change", "least_change_taken_as_resolved": "0.8 eV"}}, "failed": {"a barrier's change between two metals on one substrate": "an error of 0.44 eV, against a bar of 0.40 and 0.38 for predicting no change", "work of separation": "an error in a change of 1.04 J/m², against a bar of 0.45 and 0.54 for predicting no change"}}, "known_limit": "Against measurements of liquid metals on crystals with a gap, this method's works of separation did worse than predicting no change. They are those of ideal, clean faces, and can be many times the measured ones, above all on diamond, SiC and nitrides.", "warnings": ["Only those faces of Pt₃Ge₂ that have small cells were tried, so it may have one of lower energy.", "Nothing tests how far the two crystals would react in time, or whether this interface could be grown. Other faces, endings or oxygen contents can give very different values."], "caution": "Some of these results are doubtful; see the notes after them.", "substrate": {"formula": "FeP2", "space_group": "Pnnm", "lattice_lengths_A": [4.918, 5.621, 2.711], "face": "(010)", "cells_in_the_ending": 1, "outer_planes_before_relaxing": "P, Fe at 0.7 Å, P at 1.5 Å, P at 2.8 Å", "on_the_relaxed_bare_face": "each element's outermost atom lies at a depth of 0.0 Å for P and 0.9 Å for Fe", "hse06_gap_eV": 1.61, "r2scan_rvv10_gap_without_spin_orbit_coupling_eV": 0.68, "spin_orbit_coupling_included": false, "bare_ionisation_energy_eV": 6.49, "bare_electron_affinity_eV": 4.88}, "film": {"formula": "Pt3Ge2", "space_group": "Pnma", "lattice_lengths_A": [12.284, 7.568, 6.879], "face": "(001)", "cells_in_the_ending": 1, "outer_planes_before_relaxing": "Ge, Pt₅Ge₃ at 1.7 Å, Pt at 1.9 Å (the cut goes through a plane of Pt₆Ge₄, and leaves it partly filled, with Ge)", "on_the_relaxed_bare_face": "each element's outermost atom lies at a depth of 0.0 Å for Ge and 1.5 Å for Pt", "note": "The lattice lengths are the unstrained crystal's, and the bare levels the strained film's.", "bare_work_function_eV": 4.88}, "fit": "1 cell of Pt₃Ge₂(001) on 7 of FeP₂(010), with [010] along [10-2], in 93.3 Å² and 248 atoms; the film is strained by +4.5% and −4.0% in the plane and +0.3% along its normal", "values": {"electron_barrier_eV": 0.33, "hole_barrier_eV": 1.28, "work_of_separation_J_per_m2": 1.83, "shortest_distance_across_A": 2.27, "interface_dipole_eV": -0.34}, "standard_errors": {"electron_barrier_eV": 0.2, "hole_barrier_eV": 0.2, "interface_dipole_eV": 0.2}, "definitions": {"electron_barrier_eV": "The substrate's conduction edge less the Fermi level.", "hole_barrier_eV": "The Fermi level less the substrate's valence edge.", "work_of_separation_J_per_m2": "The energy to part the interface into two relaxed slabs, with the film still strained.", "shortest_distance_across_A": "The shortest distance between an atom of the substrate and one of the film.", "interface_dipole_eV": "How far joining raises the film's levels against the substrate's, from where a common vacuum level puts them.", "standard_errors": "Rough allowances for tied endings, a field in a slab, charge in r²SCAN's bands or a semimetal's gap on the k-mesh. They aren't statistical, and leave out the method's own error."}, "search": ["the learned potential PET-MAD, with D3's dispersion, relaxed 48 placings of 3 pairs of endings, and has a work of separation of 2.11 J/m² for this one", "FeP₂ ends, before relaxing and in one cell of its face, in P, Fe at 0.7 Å, P at 1.5 Å, P at 2.8 Å", "Pt₃Ge₂ ends, before relaxing and in one cell of its face, in Ge, Pt₅Ge₃ at 1.7 Å, Pt at 1.9 Å (the cut goes through a plane of Pt₆Ge₄, and leaves it partly filled, with Ge)"], "other_endings": ["in the same DFT with Pt₃Ge₂ ending in Ge₂, Pt₅Ge₂ at 1.7 Å, Pt at 1.9 Å (the cut goes through a plane of Pt₆Ge₄, and leaves it partly filled, with Ge₂), which ranks 0.22 J/m² behind: electron barrier 0.31 eV, hole barrier 1.30 eV, dipole −0.31 eV and work of separation 1.62 J/m², with a bare work function of 4.88 eV for Pt₃Ge₂ and Pt–P nearest across (its joined cell's furthest atom, of Pt, moved 2.26 Å; less sure, for charge in r²SCAN's own bands, states deep in a bare slab's gap and a rearranged joined cell)", "in the same DFT with Pt₃Ge₂ ending in Ge₂, Pt₅Ge₂ at 1.7 Å, Pt at 1.9 Å (the cut goes through a plane of Pt₆Ge₄, and leaves it partly filled, with Ge₂), which ranks 0.29 J/m² behind: electron barrier 0.33 eV, hole barrier 1.29 eV, dipole −0.34 eV and work of separation 1.56 J/m², with a bare work function of 4.87 eV for Pt₃Ge₂ and Pt–P nearest across (its joined cell's furthest atom, of Pt, moved 2.18 Å; less sure, for charge in r²SCAN's own bands, states deep in a bare slab's gap and a rearranged joined cell)"], "bonding": "shortest distance across 2.27 Å (Pt–P, the film's atom first); contacts within 1.17 times their covalent radii and 0.7 Å of both atoms' shortest: Pt–P 7.5 per nm² at 2.27–2.64 Å, Ge–Fe 3.2 per nm² at 2.35–2.59 Å, Ge–P 2.1 per nm² at 2.40–2.59 Å, Pt–Fe 3.2 per nm² at 2.84–2.98 Å", "structure": {"cell_A": [[-5.422, 4.918, 0.0], [-8.132, -9.836, 0.0], [0.0, 0.0, 50.4]], "symbols": "P Fe P P Fe P P Fe P P Fe P P Fe P P Fe P P Fe P P Fe P P Fe P P Fe P P Fe P P Fe P P Fe P P Fe P P Fe P P Fe P P Fe P P Fe P P Fe P P Fe P P Fe P P Fe P P Fe P P Fe P P Fe P P Fe P P Fe P P Fe P P Fe P P Fe P P Fe P P Fe P P Fe P P Fe P P Fe P P Fe P P Fe P P Fe P P Fe P P Fe P P Fe P P Fe P P Fe P P Fe P P Fe P P Fe P P Fe P P Fe P P Fe P P Fe P P Fe P P Fe P P Fe P P Fe P P Fe P P Fe P Ge Pt Pt Pt Ge Ge Pt Pt Ge Pt Pt Ge Pt Pt Ge Ge Ge Pt Pt Pt Pt Pt Pt Ge Ge Ge Pt Pt Ge Pt Pt Ge Pt Pt Ge Ge Ge Pt Pt Pt Pt Pt Pt Ge Ge Ge Pt Pt Ge Pt Pt Ge Pt Pt Ge Ge Ge Pt Pt Pt Pt Pt Pt Ge Ge Ge Pt Pt Ge Pt Pt Ge Pt Pt Ge Ge Pt Pt Pt Ge", "substrate_atoms": 168, "positions_from_the_learned_potential_A": [[-5.42, -5.73, 6.95], [-9.49, -2.38, 7.78], [-10.84, -4.02, 8.4], [-9.49, -1.61, 9.77], [-10.84, -4.91, 10.48], [-9.49, -3.31, 11.21], [-5.42, -5.76, 12.54], [-9.49, -2.46, 13.27], [-10.84, -4.08, 14.01], [-9.49, -1.62, 15.35], [-10.84, -4.92, 16.08], [-9.49, -3.3, 16.82], [-5.42, -5.76, 18.16], [-9.49, -2.46, 18.89], [-10.84, -4.08, 19.63], [-9.49, -1.62, 20.97], [-10.84, -4.92, 21.7], [-9.49, -3.3, 22.44], [-5.43, -5.77, 23.77], [-9.48, -2.47, 24.49], [-10.84, -4.1, 25.22], [-9.47, -1.56, 26.47], [-10.78, -4.9, 27.22], [-9.46, -3.33, 28.03], [-8.13, -0.81, 6.95], [-6.78, -2.38, 7.78], [-8.13, -4.02, 8.4], [-6.78, -1.61, 9.77], [-8.13, -4.91, 10.48], [-6.78, -3.31, 11.21], [-8.13, -0.84, 12.54], [-6.78, -2.46, 13.27], [-8.13, -4.08, 14.01], [-6.78, -1.62, 15.35], [-8.13, -4.92, 16.08], [-6.78, -3.3, 16.82], [-8.13, -0.84, 18.16], [-6.78, -2.46, 18.89], [-8.13, -4.08, 19.63], [-6.78, -1.62, 20.97], [-8.13, -4.92, 21.7], [-6.78, -3.3, 22.44], [-8.13, -0.85, 23.75], [-6.78, -2.45, 24.51], [-8.13, -4.09, 25.21], [-6.78, -1.52, 26.55], [-8.13, -4.9, 27.23], [-6.8, -3.3, 27.87], [-2.71, -0.81, 6.95], [-6.78, 2.54, 7.78], [-8.13, 0.9, 8.4], [-1.36, -1.61, 9.77], [-8.13, 0.01, 10.48], [-6.78, 1.61, 11.21], [-2.71, -0.84, 12.54], [-6.78, 2.46, 13.27], [-8.13, 0.84, 14.01], [-1.36, -1.62, 15.35], [-8.13, 0.0, 16.08], [-6.78, 1.62, 16.82], [-2.71, -0.84, 18.16], [-6.78, 2.46, 18.89], [-8.13, 0.84, 19.63], [-1.36, -1.62, 20.97], [-8.13, 0.0, 21.7], [-6.78, 1.62, 22.44], [-2.72, -0.83, 23.77], [-6.78, 2.48, 24.48], [-8.15, 0.85, 25.2], [-1.35, -1.52, 26.46], [-8.18, 0.06, 27.22], [-6.9, 1.74, 27.84], [-5.42, -0.81, 6.95], [-4.07, -2.38, 7.78], [-5.42, -4.02, 8.4], [-4.07, -1.61, 9.77], [-5.42, -4.91, 10.48], [-4.07, -3.31, 11.21], [-5.42, -0.84, 12.54], [-4.07, -2.46, 13.27], [-5.42, -4.08, 14.01], [-4.07, -1.62, 15.35], [-5.42, -4.92, 16.08], [-4.07, -3.3, 16.82], [-5.42, -0.84, 18.16], [-4.07, -2.46, 18.89], [-5.42, -4.08, 19.63], [-4.07, -1.62, 20.97], [-5.42, -4.92, 21.7], [-4.07, -3.3, 22.44], [-5.43, -0.83, 23.77], [-4.08, -2.44, 24.51], [-5.42, -4.08, 25.22], [-4.13, -1.49, 26.54], [-5.41, -4.91, 27.27], [-4.01, -3.17, 27.94], [-5.42, 4.11, 6.95], [-4.07, 2.54, 7.78], [-5.42, 0.9, 8.4], [-4.07, 3.31, 9.77], [-5.42, 0.01, 10.48], [-4.07, 1.61, 11.21], [-5.42, 4.08, 12.54], [-4.07, 2.46, 13.27], [-5.42, 0.84, 14.01], [-4.07, 3.3, 15.35], [-5.42, 0.0, 16.08], [-4.07, 1.62, 16.82], [-5.42, 4.08, 18.16], [-4.07, 2.46, 18.89], [-5.42, 0.84, 19.63], [-4.07, 3.3, 20.97], [-5.42, 0.0, 21.7], [-4.07, 1.62, 22.44], [-5.41, 4.07, 23.77], [-4.06, 2.45, 24.52], [-5.43, 0.87, 25.24], [-4.03, 3.28, 26.64], [-5.48, 0.14, 27.34], [-4.02, 1.67, 28.16], [-10.84, -5.73, 6.95], [-9.49, -7.3, 7.78], [-2.71, 0.9, 8.4], [-9.49, -6.53, 9.77], [-2.71, 0.01, 10.48], [-9.49, -8.23, 11.21], [-10.84, -5.76, 12.54], [-9.49, -7.38, 13.27], [-2.71, 0.84, 14.01], [-9.49, -6.54, 15.35], [-2.71, 0.0, 16.08], [-9.49, -8.22, 16.82], [-10.84, -5.76, 18.16], [-9.49, -7.38, 18.89], [-2.71, 0.84, 19.63], [-9.49, -6.54, 20.97], [-2.71, 0.0, 21.7], [-9.49, -8.22, 22.44], [-10.84, -5.77, 23.77], [-9.48, -7.4, 24.51], [-2.72, 0.85, 25.26], [-9.47, -6.53, 26.54], [-2.71, 0.03, 27.3], [-9.46, -8.19, 27.96], [-8.13, -5.73, 6.95], [-6.78, -7.3, 7.78], [-8.13, -8.94, 8.4], [-6.78, -6.53, 9.77], [-8.13, -9.83, 10.48], [-12.2, -3.31, 11.21], [-8.13, -5.76, 12.54], [-6.78, -7.38, 13.27], [-8.13, -9.0, 14.01], [-6.78, -6.54, 15.35], [0.0, 0.0, 16.08], [-12.2, -3.3, 16.82], [-8.13, -5.76, 18.16], [-6.78, -7.38, 18.89], [-8.13, -9.0, 19.63], [-6.78, -6.54, 20.97], [0.0, 0.0, 21.7], [-12.2, -3.3, 22.44], [-8.13, -5.78, 23.76], [-6.77, -7.39, 24.52], [-8.12, -9.01, 25.24], [-6.77, -6.53, 26.59], [-5.41, 4.91, 27.32], [-12.13, -3.38, 27.96], [-4.12, 1.45, 43.45], [-2.85, -0.15, 42.06], [-7.68, 2.1, 41.57], [-5.58, 0.16, 41.78], [-4.51, -2.08, 41.77], [-8.16, -3.38, 41.82], [-8.5, -9.07, 41.68], [-10.58, -7.18, 41.85], [-11.67, -4.94, 41.8], [-5.17, 2.98, 41.85], [-6.94, -5.07, 40.34], [-8.61, -7.07, 40.27], [-11.72, -2.92, 40.25], [-9.66, -4.81, 40.4], [-3.92, 1.33, 40.23], [-1.4, -0.93, 40.13], [-7.52, 0.06, 40.18], [-4.42, -4.08, 40.17], [-6.48, -2.22, 40.3], [-9.2, -1.93, 40.07], [-5.06, 2.98, 38.65], [-8.42, -9.05, 38.41], [-10.47, -7.12, 38.55], [-11.46, -4.78, 38.5], [-8.01, -3.64, 38.55], [-5.52, -5.88, 38.49], [-7.68, 2.08, 38.39], [-5.63, 0.15, 38.5], [-4.62, -2.16, 38.45], [-2.92, -0.09, 38.31], [-9.18, -1.96, 37.01], [-7.46, 0.1, 36.79], [-4.38, -4.12, 36.77], [-6.48, -2.22, 36.78], [-4.11, 1.62, 36.76], [-1.1, -1.12, 36.76], [-8.71, -7.11, 36.75], [-11.77, -2.88, 36.74], [-9.7, -4.78, 36.74], [-6.98, -5.04, 36.55], [-2.91, -0.12, 35.25], [-7.71, 2.04, 35.05], [-5.63, 0.13, 35.07], [-4.65, -2.19, 35.06], [-8.18, -3.3, 35.04], [-5.16, -6.04, 35.05], [-8.44, -9.03, 35.03], [-10.54, -7.14, 35.01], [-11.53, -4.82, 35.01], [-5.11, 2.96, 34.8], [-7.02, -5.05, 33.66], [-8.67, -7.02, 33.35], [-11.79, -2.89, 33.17], [-9.69, -4.71, 33.34], [-3.83, 1.33, 33.3], [-1.34, -0.76, 33.28], [-7.49, -0.0, 33.43], [-4.4, -4.16, 33.37], [-6.48, -2.3, 33.29], [-9.18, -1.98, 33.07], [-5.08, 2.97, 31.69], [-8.44, -9.08, 31.5], [-10.46, -7.16, 31.66], [-11.47, -4.92, 31.59], [-7.81, -3.19, 31.15], [-5.63, -5.75, 31.76], [-7.61, 2.1, 32.13], [-5.58, 0.24, 31.83], [-4.45, -2.02, 31.77], [-2.87, -0.02, 31.44], [-8.07, -0.69, 30.71], [-5.96, -0.48, 29.5], [-2.6, -2.11, 29.54], [-5.46, -2.88, 29.77], [-5.89, 4.03, 29.52], [-8.74, -7.06, 29.91], [-11.72, -2.89, 30.15], [-9.58, -4.71, 29.94], [-6.84, -5.19, 29.69], [-9.84, -1.19, 29.16]], "relaxed_positions_A": [[-5.42, -5.73, 6.95], [-9.49, -2.38, 7.78], [-10.84, -4.02, 8.4], [-9.49, -1.61, 9.77], [-10.84, -4.91, 10.48], [-9.49, -3.31, 11.21], [-5.42, -5.76, 12.54], [-9.49, -2.46, 13.27], [-10.84, -4.08, 14.01], [-9.49, -1.62, 15.35], [-10.84, -4.92, 16.08], [-9.49, -3.3, 16.82], [-5.42, -5.76, 18.16], [-9.49, -2.46, 18.89], [-10.84, -4.08, 19.63], [-9.49, -1.62, 20.97], [-10.84, -4.92, 21.7], [-9.49, -3.3, 22.44], [-5.43, -5.77, 23.77], [-9.49, -2.47, 24.51], [-10.83, -4.1, 25.24], [-9.48, -1.6, 26.54], [-10.79, -4.9, 27.24], [-9.44, -3.35, 28.06], [-8.13, -0.81, 6.95], [-6.78, -2.38, 7.78], [-8.13, -4.02, 8.4], [-6.78, -1.61, 9.77], [-8.13, -4.91, 10.48], [-6.78, -3.31, 11.21], [-8.13, -0.84, 12.54], [-6.78, -2.46, 13.27], [-8.13, -4.08, 14.01], [-6.78, -1.62, 15.35], [-8.13, -4.92, 16.08], [-6.78, -3.3, 16.82], [-8.13, -0.84, 18.16], [-6.78, -2.46, 18.89], [-8.13, -4.08, 19.63], [-6.78, -1.62, 20.97], [-8.13, -4.92, 21.7], [-6.78, -3.3, 22.44], [-8.14, -0.85, 23.77], [-6.78, -2.45, 24.51], [-8.12, -4.09, 25.23], [-6.78, -1.53, 26.57], [-8.11, -4.9, 27.24], [-6.78, -3.32, 27.93], [-2.71, -0.81, 6.95], [-6.78, 2.54, 7.78], [-8.13, 0.9, 8.4], [-1.36, -1.61, 9.77], [-8.13, 0.01, 10.48], [-6.78, 1.61, 11.21], [-2.71, -0.84, 12.54], [-6.78, 2.46, 13.27], [-8.13, 0.84, 14.01], [-1.36, -1.62, 15.35], [-8.13, 0.0, 16.08], [-6.78, 1.62, 16.82], [-2.71, -0.84, 18.16], [-6.78, 2.46, 18.89], [-8.13, 0.84, 19.63], [-1.36, -1.62, 20.97], [-8.13, 0.0, 21.7], [-6.78, 1.62, 22.44], [-2.72, -0.83, 23.78], [-6.78, 2.48, 24.5], [-8.15, 0.86, 25.22], [-1.37, -1.55, 26.52], [-8.17, 0.06, 27.22], [-6.9, 1.72, 27.92], [-5.42, -0.81, 6.95], [-4.07, -2.38, 7.78], [-5.42, -4.02, 8.4], [-4.07, -1.61, 9.77], [-5.42, -4.91, 10.48], [-4.07, -3.31, 11.21], [-5.42, -0.84, 12.54], [-4.07, -2.46, 13.27], [-5.42, -4.08, 14.01], [-4.07, -1.62, 15.35], [-5.42, -4.92, 16.08], [-4.07, -3.3, 16.82], [-5.42, -0.84, 18.16], [-4.07, -2.46, 18.89], [-5.42, -4.08, 19.63], [-4.07, -1.62, 20.97], [-5.42, -4.92, 21.7], [-4.07, -3.3, 22.44], [-5.43, -0.82, 23.78], [-4.09, -2.44, 24.52], [-5.43, -4.08, 25.23], [-4.14, -1.52, 26.58], [-5.42, -4.92, 27.27], [-4.06, -3.21, 28.01], [-5.42, 4.11, 6.95], [-4.07, 2.54, 7.78], [-5.42, 0.9, 8.4], [-4.07, 3.31, 9.77], [-5.42, 0.01, 10.48], [-4.07, 1.61, 11.21], [-5.42, 4.08, 12.54], [-4.07, 2.46, 13.27], [-5.42, 0.84, 14.01], [-4.07, 3.3, 15.35], [-5.42, 0.0, 16.08], [-4.07, 1.62, 16.82], [-5.42, 4.08, 18.16], [-4.07, 2.46, 18.89], [-5.42, 0.84, 19.63], [-4.07, 3.3, 20.97], [-5.42, 0.0, 21.7], [-4.07, 1.62, 22.44], [-5.41, 4.07, 23.77], [-4.06, 2.46, 24.52], [-5.43, 0.88, 25.25], [-4.03, 3.27, 26.65], [-5.47, 0.15, 27.34], [-4.03, 1.66, 28.22], [-10.84, -5.73, 6.95], [-9.49, -7.3, 7.78], [-2.71, 0.9, 8.4], [-9.49, -6.53, 9.77], [-2.71, 0.01, 10.48], [-9.49, -8.23, 11.21], [-10.84, -5.76, 12.54], [-9.49, -7.38, 13.27], [-2.71, 0.84, 14.01], [-9.49, -6.54, 15.35], [-2.71, 0.0, 16.08], [-9.49, -8.22, 16.82], [-10.84, -5.76, 18.16], [-9.49, -7.38, 18.89], [-2.71, 0.84, 19.63], [-9.49, -6.54, 20.97], [-2.71, 0.0, 21.7], [-9.49, -8.22, 22.44], [-10.84, -5.78, 23.77], [-9.48, -7.4, 24.52], [-2.72, 0.85, 25.27], [-9.46, -6.54, 26.57], [-2.73, 0.04, 27.3], [-9.45, -8.22, 28.0], [-8.13, -5.73, 6.95], [-6.78, -7.3, 7.78], [-8.13, -8.94, 8.4], [-6.78, -6.53, 9.77], [-8.13, -9.83, 10.48], [-12.2, -3.31, 11.21], [-8.13, -5.76, 12.54], [-6.78, -7.38, 13.27], [-8.13, -9.0, 14.01], [-6.78, -6.54, 15.35], [0.0, 0.0, 16.08], [-12.2, -3.3, 16.82], [-8.13, -5.76, 18.16], [-6.78, -7.38, 18.89], [-8.13, -9.0, 19.63], [-6.78, -6.54, 20.97], [0.0, 0.0, 21.7], [-12.2, -3.3, 22.44], [-8.13, -5.78, 23.77], [-6.77, -7.4, 24.53], [-8.12, -9.02, 25.26], [-6.77, -6.55, 26.61], [-5.43, 4.9, 27.33], [-12.13, -3.4, 27.98], [-4.09, 1.39, 43.54], [-2.81, -0.22, 42.15], [-7.64, 2.04, 41.65], [-5.54, 0.09, 41.87], [-4.47, -2.14, 41.86], [-8.12, -3.44, 41.91], [-8.46, -9.14, 41.77], [-10.55, -7.25, 41.94], [-11.63, -5.01, 41.89], [-5.13, 2.92, 41.94], [-6.9, -5.14, 40.43], [-8.57, -7.13, 40.36], [-11.68, -2.98, 40.34], [-9.63, -4.87, 40.49], [-3.89, 1.27, 40.32], [-1.36, -0.99, 40.22], [-7.49, -0.0, 40.26], [-4.38, -4.14, 40.25], [-6.44, -2.28, 40.39], [-9.16, -1.99, 40.16], [-5.02, 2.92, 38.74], [-8.38, -9.11, 38.5], [-10.43, -7.18, 38.64], [-11.42, -4.84, 38.59], [-7.97, -3.7, 38.63], [-5.48, -5.94, 38.58], [-7.65, 2.02, 38.48], [-5.59, 0.09, 38.59], [-4.59, -2.23, 38.54], [-2.88, -0.16, 38.4], [-9.14, -2.03, 37.1], [-7.43, 0.04, 36.88], [-4.34, -4.18, 36.86], [-6.44, -2.29, 36.87], [-4.07, 1.55, 36.85], [-1.06, -1.18, 36.85], [-8.68, -7.17, 36.84], [-11.73, -2.94, 36.83], [-9.66, -4.85, 36.83], [-6.94, -5.1, 36.64], [-2.88, -0.18, 35.34], [-7.67, 1.98, 35.14], [-5.59, 0.07, 35.16], [-4.61, -2.26, 35.15], [-8.14, -3.37, 35.13], [-5.12, -6.1, 35.13], [-8.41, -9.1, 35.12], [-10.5, -7.2, 35.1], [-11.49, -4.88, 35.1], [-5.07, 2.9, 34.89], [-6.99, -5.1, 33.75], [-8.62, -7.06, 33.47], [-11.75, -2.94, 33.22], [-9.7, -4.78, 33.4], [-3.76, 1.28, 33.36], [-1.33, -0.77, 33.34], [-7.43, -0.1, 33.5], [-4.35, -4.22, 33.46], [-6.37, -2.37, 33.3], [-9.12, -2.06, 33.16], [-5.03, 2.96, 31.84], [-8.38, -9.09, 31.6], [-10.39, -7.17, 31.75], [-11.44, -4.96, 31.59], [-7.82, -3.16, 31.2], [-5.59, -5.78, 31.85], [-7.54, 2.06, 32.3], [-5.52, 0.2, 31.9], [-4.35, -2.04, 31.81], [-2.81, -0.05, 31.42], [-8.05, -0.59, 30.77], [-5.92, -0.44, 29.57], [-2.67, -2.32, 29.69], [-5.54, -2.84, 29.85], [-6.05, 4.03, 29.69], [-8.71, -7.08, 29.98], [-11.69, -2.93, 30.16], [-9.54, -4.73, 29.94], [-6.82, -5.22, 29.76], [-9.89, -1.13, 29.32]], "largest_force_eV_per_A": 0.048}, "notes_on_the_results": {"warnings": ["Alone, the slab of FeP₂ has states deep in its gap, as a face that isn't fully reconstructed does. Its bare levels, the dipole and the work may therefore be far from a real surface's, and so may the line-up where the crystals hardly bond.", "The Fermi level has reached r²SCAN's own conduction band, whose carriers hold it back, so the barriers are less sure. The edges are read just behind the relaxed atoms.", "The joined cell has rearranged, moving an atom of Pt in Pt₃Ge₂ by 2.5 Å, and another search could end elsewhere."]}, "run_times": ["structure search with the learned potential PET-MAD and D3 (248 atoms): 760 s on 16 vCPUs (AMD EPYC).", "r²SCAN+rVV10 potentials and edges of a bulk crystal in our DFT code (6 atoms): 7 s on 16 vCPUs (AMD EPYC).", "HSE06 band edges of a bulk crystal in our DFT code (6 atoms): 6 s on 16 vCPUs (AMD EPYC).", "r²SCAN+rVV10 relaxation of a slab in our DFT code, 7 runs (80 to 248 atoms): 119 to 2,247 s each on 16 vCPUs (AMD EPYC, Intel Xeon).", "r²SCAN+rVV10 single point of a slab in our DFT code, 3 runs (248 atoms): 437 to 892 s each on 60 vCPUs (AMD EPYC, Intel Xeon).", "r²SCAN+rVV10 single point of a slab in our DFT code, 4 runs (80 to 168 atoms): 127 to 267 s each on 16 vCPUs (AMD EPYC)."]}